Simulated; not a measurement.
{"series": "Adsorption of Cl on NHx-ended nitrides", "what_changes": "the nitride", "about": "These values are gathered from the members' own records, and the series may have further members that aren't given here. A pair of members is compared in the methods that have both. The methods disagree on it if two put it in opposite orders, each by more than any stated margin, and it's otherwise too close to tell if one is within that margin. Signs are counted likewise. A percentage is null where the mean size is within the margin. Agreement between methods doesn't show that they're right.", "quantities": [{"quantity": "adsorption energy, in eV", "methods_and_checks": ["Plane-wave PAW DFT, with one adsorbate in a periodic slab's cell. A learned potential proposed the poses, r²SCAN+rVV10 relaxed the best, and the other functionals took its lowest structure, which they relaxed again on metals and left as it was elsewhere, so another form may be lower in them. Each value is for the lowest structure found in which the adsorbate stays whole, counted from the clean slab and the free adsorbate, and is negative for binding. A member that reacted in every start, or in effect in its lowest structure, is missing. Reactions weren't searched for and no barrier was calculated, so a member with no remark on a lower product may be only metastable too. Members can also differ in their cell, as each one's coverage shows, and unlike surfaces in their slab's thickness and in how fully they're ended."], "members": [{"member": "AlN(0001), with NH₂ on three in four of the top Al atoms and NH₃ on the rest", "note": "1.0 per nm²; Cl partly bonded to the surface's N at 2.51 Å, hydrogen-bonded; its class is unchecked against measurements", "r²SCAN+rVV10": -1.35, "rev-vdW-DF2": -1.37, "RPBE-D3": -1.37, "HSE06-D3": -1.19, "ωB97M-V": -0.97}, {"member": "β-Si₃N₄(0001) with 6.0 NH₂ and 6.0 NH per nm²", "note": "0.7 per nm²; hydrogen-bonded; on a denser k-mesh than usual; this state may have a partly filled band, so its energy may depend more than usual on the coverage; its class is unchecked against measurements; its own record has a doubt", "r²SCAN+rVV10": -1.44, "rev-vdW-DF2": -1.59, "RPBE-D3": -1.62}, {"member": "TiN(111), with a full layer of NH in the places of the next N", "note": "1.1 per nm²; hydrogen-bonded; its class is unchecked against measurements", "r²SCAN+rVV10": -3.0, "rev-vdW-DF2": -2.9, "vdW-DF2": -2.63}, {"member": "GaN(0001), with NH₂ on three in four of the top Ga atoms and NH₃ on the rest", "note": "1.0 per nm²; Cl partly bonded to the surface's N at 2.48 Å, hydrogen-bonded; its class is unchecked against measurements", "r²SCAN+rVV10": -1.33, "rev-vdW-DF2": -1.33, "RPBE-D3": -1.29, "HSE06-D3": -1.19, "ωB97M-V": -0.92}, {"member": "θ-TaN(0001), with a full layer of NH in the places of the next N", "note": "1.1 per nm²; hydrogen-bonded; counted from a magnetic state of the clean slab, 0.07 eV below its first in r²SCAN+rVV10; its class is unchecked against measurements", "r²SCAN+rVV10": -2.61, "rev-vdW-DF2": -2.48, "vdW-DF2": -2.2}], "agreement": {"margin": 0.05, "all methods": {"on_each_member's_sign": {"agree": 5, "disagree": 0}, "on_each_pair's_order": {"agree": 9, "disagree": 0, "too_close_to_tell": 1}}, "rev-vdW-DF2 against r²SCAN+rVV10": {"on_each_member's_sign": {"agree": 5, "disagree": 0}, "on_each_pair's_order": {"agree": 9, "disagree": 0, "too_close_to_tell": 1}, "mean_difference": 0.012, "mean_absolute_difference_as_percent_of_the_mean_size": 4.1, "mean_absolute_difference_in_changes_between_members_as_percent_of_their_mean_size": 14.8}, "RPBE-D3 against r²SCAN+rVV10": {"on_each_member's_sign": {"agree": 3, "disagree": 0}, "on_each_pair's_order": {"agree": 2, "disagree": 0, "too_close_to_tell": 1}, "mean_difference": -0.0533, "mean_absolute_difference_as_percent_of_the_mean_size": 5.8, "mean_absolute_difference_in_changes_between_members_as_percent_of_their_mean_size": 200.0}, "HSE06-D3 against r²SCAN+rVV10": {"on_each_member's_sign": {"agree": 2, "disagree": 0}, "on_each_pair's_order": {"agree": 0, "disagree": 0, "too_close_to_tell": 1}, "mean_difference": 0.15, "mean_absolute_difference_as_percent_of_the_mean_size": 11.2, "mean_absolute_difference_in_changes_between_members_as_percent_of_their_mean_size": null}, "ωB97M-V against r²SCAN+rVV10": {"on_each_member's_sign": {"agree": 2, "disagree": 0}, "on_each_pair's_order": {"agree": 0, "disagree": 0, "too_close_to_tell": 1}, "mean_difference": 0.395, "mean_absolute_difference_as_percent_of_the_mean_size": 29.5, "mean_absolute_difference_in_changes_between_members_as_percent_of_their_mean_size": null}, "vdW-DF2 against r²SCAN+rVV10": {"on_each_member's_sign": {"agree": 2, "disagree": 0}, "on_each_pair's_order": {"agree": 1, "disagree": 0}, "mean_difference": 0.39, "mean_absolute_difference_as_percent_of_the_mean_size": 13.9, "mean_absolute_difference_in_changes_between_members_as_percent_of_their_mean_size": 10.3}}}]}